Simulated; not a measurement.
{"reaction": "MoCl5 + CH3C(O)OH → Mo(CH3C(O)O)Cl4 + HCl", "what": "Protolysis in the gas: the CH3C(O)O of CH3C(O)OH takes the place of Cl on Mo, and that leaves with its H.", "abbreviations": {"CH3C(O)O": "acetate"}, "about": "One reaction of two uncharged molecules in the gas. The first is a precursor for atomic layer or chemical vapour deposition, a fragment of one or the product of its earlier exchanges, and the other a co-reactant, etchant, by-product or radical that it may meet. Such reactions run where doses overlap, and are only analogues of those on a surface. The reaction was listed by rule, so the same pair may react faster in another way, and its molecules may never have been made. Each is taken as a monomer, though some, such as BH3 and many of Al's, dimerise. Formulas show which atoms are joined, and no multiple bonds.", "method": {"program": "PySCF 2.15.1, in Gaussian basis sets with density fitting. Elements beyond Kr have scalar-relativistic core potentials, and lighter ones no relativity.", "search": "The learned potential OrbMol-v2 searched each molecule's shapes, conformers and spins. It sought the path from random guesses with the bonds half made, and by drawing the free molecules together, and followed each saddle down on both sides. Isomers of one complex are taken to interconvert freely.", "structures": "The lowest few forms of each molecule and the lowest path's saddles were relaxed in ωB97X-D3(BJ), in def2-TZVP with def2-SVP on C and H. So were that path's intermediates, and the reactants' complex and the deepest one where the potential binds them by over 34 kJ/mol, in one whole spin. That functional also gave the harmonic vibrations (by finite differences), the dipoles, the Mayer bond orders and the Hirshfeld charges, whose free atoms are spherical, spin-restricted Hartree–Fock ones. A structure that is marked as repeated is ωB97X-V's instead, as are its vibrations.", "energies": "Single points on those structures in def2-TZVPD, with no counterpoise correction. ωB97M-V is the main method, and each molecule has the spin that is lowest in it. Open shells are unrestricted, and so is a singlet saddle, pair's complex or molecule with a partly filled d shell, where ωB97X-D3(BJ) finds that lower. Those states were tested for stability only in that functional, from which the others start. The d⁰ molecules of Cr, Ru and Os were tested too, unless a doubt says otherwise, but are taken as open shells only where all four functionals prefer that by 8 kJ/mol or more, since exact exchange favours it. Other singlet molecules are restricted and untested. r²SCAN has no exact exchange, and usually puts barriers too low. Spin–orbit coupling is left out, but for the levels of free O, OH and halogen atoms, which are from separate first-order PBE0 runs in our DFT code.", "thermal_terms": "Ideal gases at 1 bar, of rigid rotors with unscaled harmonic vibrations, each in one conformer. The entropy of modes under about 100 cm⁻¹ is damped by Grimme's formula. All the methods share these terms.", "rates": "Transition-state theory from the free reactants over each saddle, with Eckart's tunnelling. That is in series with their meeting, as hard spheres 5 Å across, and with the products' parting, by detailed balance with such a meeting (or for a single product, with its falling apart at kT/h). They're forward rates, in the limit of high pressure, with any complex in a steady state. An error of 10 kJ/mol changes one eightfold at 300 °C. The shared entropies' error can be tenfold too, and isn't in the spread."}, "known_errors": ["Against measurements on small molecules, ωB97M-V missed three of our five marks. Its reaction enthalpies are off by 7 kJ/mol on average (8%) in 27 cases with no transition metal, which passed, and by 20 (24%) in 14 with one, which missed. Its 16 rates of abstraction are off threefold on average, which passed. Its 12 other rates are off twentyfold, and their changes between like cases by 106%, which missed. The worst are its only two of transition metals: Ti(NMe2)4 with NH3 is ten million times too slow, for no known reason, and Fe(CO)4 with H2, which changes spin, 20,000 times too fast. Its 20 activation energies are off by 7 kJ/mol (42%), which missed. In that order CCSD(T), which lacks that Ti case, is off by 6%, 16%, elevenfold, eightfold and 21%. Four more cases have no calculated rate. Nearly all the rates are of silanes and germanes, and none is of Mo, W, Ru, Rh or Ir, nor of an exchange between centres, a silylation, an addition to an oxo or a transfer of O.", "In 47 random cases with a rate, most of them small, a separate search from other random starts gave one over ten times higher in 1 (2%), by 300,000 times, and over ten times lower in 2.", "DFT refines only the potential's lowest saddle for a stage, unless that fails. "], "molecules": {"MoCl5": {"spin": "doublet", "reacting_bonds": ["Mo–Cl 2.28 Å, order 1.13"], "charges_e": ["Mo +0.65"], "dipole_D": 1.23, "symmetry_number": 2}, "CH3C(O)OH": {"spin": "singlet", "reacting_bonds": ["H–O 0.97 Å, order 0.95"], "dipole_D": 1.77, "symmetry_number": 1}, "Mo(CH3C(O)O)Cl4": {"repeated": "So it was repeated in ωB97X-V, which gave any structure and vibrations here. ", "spin": "doublet", "reacting_bonds": ["Mo–O 2.09 Å, order 0.63; summed over that group's 2 donor atoms, 1.25"], "charges_e": ["Mo +0.71"], "dipole_D": 3.3, "symmetry_number": 2}, "HCl": {"spin": "singlet", "reacting_bonds": ["H–Cl 1.28 Å, order 0.99"], "dipole_D": 1.26, "symmetry_number": 1}}, "reaction_enthalpy_at_298_K_kJ_mol": {"ωB97M-V": -31.8, "PW6B95-D3(BJ)": -22.2, "PBE0-D3(BJ)": -17.8, "r²SCAN-D4": -34.8, "range": "17.0 kJ/mol, 64% of their mean size", "signs": "agree"}, "of_which_zero_point_kJ_mol": -12.1, "reaction_entropy_at_298_K_J_mol_K": -39.1, "ωB97M-V_reaction_free_energy_at_1_bar_kJ_mol": {"100 °C": -17.0, "200 °C": -13.0, "300 °C": -9.1, "400 °C": -5.3}, "paths": [{"whole_spin": "doublet", "tries": 64, "path": "The lowest found. A lower one may exist.", "stages": [{"no_barrier": "On the potential the free products can fall together into the reactants' complex with no barrier. ωB97X-D3(BJ) single points at 19 places on that approach, from +7 to -96 kJ/mol over those molecules in their lowest spins, show none over 4 kJ/mol, though one between two of them wouldn't show, and that functional and basis tend to bind more than ωB97M-V does."}], "lowest_complexes_found": [{"what": "the reactants' complex", "enthalpy_over_the_free_reactants_at_298_K_kJ_mol": {"ωB97M-V": -80.9, "PW6B95-D3(BJ)": -76.9, "PBE0-D3(BJ)": -79.8, "r²SCAN-D4": -84.5, "range": "7.6 kJ/mol, 9% of their mean size", "signs": "agree"}, "entropy_at_298_K_J_mol_K": -173.0, "parting": ["Mo–Cl 2.39 Å, order 0.88", "H–O 1.00 Å, order 0.85"], "forming": ["Mo–O 2.21 Å, order 0.33", "H–Cl 2.03 Å, order 0.17"], "charge_on_the_first_reactants_atoms_e": -0.15, "spin_on_them": 0.98}]}], "rates": {"no_saddle": "The methods enter only by the reaction's free energy, so their agreement says nothing of the rate's error.", "°C": [100, 200, 300, 400], "log10_rate_constant_cm3_per_molecule_and_s": {"ωB97M-V": [-9.5, -9.5, -9.5, -9.5], "PW6B95-D3(BJ)": [-9.5, -9.6, -9.7, -9.8], "PBE0-D3(BJ)": [-9.6, -9.8, -9.9, -10.1], "r²SCAN-D4": [-9.5, -9.5, -9.4, -9.4], "range": [0.1, 0.3, 0.5, 0.7]}, "ωB97M-V_log10_chance_per_collision": [0.0, 0.0, 0.0, -0.1], "ωB97M-V_limited_at_300_°C_by": "the reactants' meeting, so this is only a ceiling, and the need to line up can make the real rate far lower"}, "run_times": ["search over shapes, conformers and spins, with the learned potential OrbMol-v2, 4 runs (2 to 12 atoms): 10 to 48 s each on 4 vCPUs (AMD EPYC, Intel Xeon).", "ωB97X-D3(BJ) relaxations and vibrations, and single points in four functionals, in PySCF, 2 runs (6 to 12 atoms): 1,621 to 2,369 s each on 16 vCPUs (AMD EPYC).", "ωB97X-D3(BJ) relaxations and vibrations, and single points in four functionals, in PySCF, 2 runs (2 to 8 atoms): 8 to 142 s each on 4 vCPUs (AMD EPYC).", "search for a reaction's path, with the learned potential OrbMol-v2 (14 atoms): 244 s on 16 vCPUs (Intel Xeon).", "ωB97X-D3(BJ) single points along a path, in PySCF (14 atoms): 3,176 s on 16 vCPUs (AMD EPYC).", "ωB97X-D3(BJ) relaxation of a complex, its vibrations, and single points in four functionals, in PySCF (14 atoms): 4,682 s on 16 vCPUs (AMD EPYC).", "ωB97X-V relaxations and vibrations, and single points in four functionals, in PySCF (12 atoms): 5,638 s on 32 vCPUs (AMD EPYC)."]}